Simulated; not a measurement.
{"formula": "Ba2Zr3O8", "space_group": "C2/m", "property": "infrared spectrum", "method": {"name": "r²SCAN, from the harmonic vibrations at Γ and the Born charges", "program": "dft", "known_error": "In our tests of r²SCAN on 200 measured infrared and Raman lines of 41 crystals, half of the frequencies were within 1.6% and nine in ten within 7%, soft ones worst, but no intensity was compared with a measurement."}, "notes": ["By symmetry, the optical modes are 10Ag + 8Bg, seen in Raman spectra alone; and 7Au + 11Bu, seen in infrared spectra alone.", "Only a few kinds of bond are examined in naming a mode's motion, so it may also stretch others.", "The lines are at their harmonic, transverse frequencies. Stability away from Γ wasn't calculated. Intensities are areas, averaged over directions and for a mole of the formula as it's written. A relative one has the largest as 100, and is null where symmetry forbids the line. Brackets give the direction of the field that is absorbed. Only the main shares of the kinetic energy are given.", "The remaining notes are on the crystal's structure and ground state.", "The gap in r²SCAN is typically 20 to 30% too narrow, by our tests."], "caution": "Some of these results are doubtful; see the notes after them.", "values": {"infrared_active_lines": 18, "strongest_line_cm-1": 282, "its_intensity_km_per_mol": 2849, "total_intensity_km_per_mol": 12807, "highest_polar_longitudinal_frequency_cm-1": 649, "lines": [{"frequency_cm-1": 94, "symmetry": "Bg", "relative_intensity": null, "raman_active": true, "kinetic_energy": "Ba 65%, Zr 32%"}, {"frequency_cm-1": 105, "symmetry": "Ag", "relative_intensity": null, "raman_active": true, "kinetic_energy": "Ba 99%"}, {"frequency_cm-1": 106, "symmetry": "Au (∥ b)", "relative_intensity": 0, "raman_active": false, "kinetic_energy": "Ba 51%, Zr 44%"}, {"frequency_cm-1": 110, "symmetry": "Ag", "relative_intensity": null, "raman_active": true, "kinetic_energy": "Ba 99%"}, {"frequency_cm-1": 113, "symmetry": "Bu (⊥ b)", "relative_intensity": 1, "raman_active": false, "kinetic_energy": "Ba 53%, Zr 36%"}, {"frequency_cm-1": 126, "symmetry": "Bu (⊥ b)", "relative_intensity": 0, "raman_active": false, "kinetic_energy": "Zr 85%"}, {"frequency_cm-1": 138, "symmetry": "Bg", "relative_intensity": null, "raman_active": true, "kinetic_energy": "Zr 71%, Ba 23%"}, {"frequency_cm-1": 139, "symmetry": "Bu (⊥ b)", "relative_intensity": 17, "raman_active": false, "kinetic_energy": "Ba 55%, O 28%, Zr 17%"}, {"frequency_cm-1": 172, "symmetry": "Au (∥ b)", "relative_intensity": 38, "raman_active": false, "kinetic_energy": "Zr 62%, O 31%"}, {"frequency_cm-1": 181, "symmetry": "Bg", "relative_intensity": null, "raman_active": true, "kinetic_energy": "O 77%, Zr 20%"}, {"frequency_cm-1": 219, "symmetry": "Ag", "relative_intensity": null, "raman_active": true, "kinetic_energy": "O 99%"}, {"frequency_cm-1": 232, "symmetry": "Bg", "relative_intensity": null, "raman_active": true, "kinetic_energy": "Zr 59%, O 33%"}, {"frequency_cm-1": 252, "symmetry": "Au (∥ b)", "relative_intensity": 2, "raman_active": false, "kinetic_energy": "O 94%"}, {"frequency_cm-1": 252, "symmetry": "Bu (⊥ b)", "relative_intensity": 85, "raman_active": false, "kinetic_energy": "O 61%, Zr 39%"}, {"frequency_cm-1": 278, "symmetry": "Bu (⊥ b)", "relative_intensity": 10, "raman_active": false, "kinetic_energy": "O 77%, Zr 21%"}, {"frequency_cm-1": 282, "symmetry": "Au (∥ b)", "relative_intensity": 100, "raman_active": false, "kinetic_energy": "O 62%, Zr 38%", "motion": "stretches Zr–O"}, {"frequency_cm-1": 297, "symmetry": "Bu (⊥ b)", "relative_intensity": 29, "raman_active": false, "kinetic_energy": "O 87%", "motion": "stretches Zr–O"}, {"frequency_cm-1": 312, "symmetry": "Ag", "relative_intensity": null, "raman_active": true, "kinetic_energy": "Zr 65%, O 34%"}, {"frequency_cm-1": 329, "symmetry": "Bg", "relative_intensity": null, "raman_active": true, "kinetic_energy": "O 92%", "motion": "stretches Zr–O"}, {"frequency_cm-1": 342, "symmetry": "Ag", "relative_intensity": null, "raman_active": true, "kinetic_energy": "O 77%, Zr 23%"}, {"frequency_cm-1": 344, "symmetry": "Bu (⊥ b)", "relative_intensity": 1, "raman_active": false, "kinetic_energy": "Zr 58%, O 41%"}, {"frequency_cm-1": 390, "symmetry": "Ag", "relative_intensity": null, "raman_active": true, "kinetic_energy": "O 98%"}, {"frequency_cm-1": 400, "symmetry": "Bg", "relative_intensity": null, "raman_active": true, "kinetic_energy": "O 95%", "motion": "stretches Zr–O"}, {"frequency_cm-1": 418, "symmetry": "Au (∥ b)", "relative_intensity": 31, "raman_active": false, "kinetic_energy": "O 97%", "motion": "stretches Zr–O"}, {"frequency_cm-1": 426, "symmetry": "Bg", "relative_intensity": null, "raman_active": true, "kinetic_energy": "O 95%", "motion": "stretches Zr–O"}, {"frequency_cm-1": 428, "symmetry": "Bu (⊥ b)", "relative_intensity": 44, "raman_active": false, "kinetic_energy": "O 92%", "motion": "stretches Zr–O"}, {"frequency_cm-1": 441, "symmetry": "Bu (⊥ b)", "relative_intensity": 34, "raman_active": false, "kinetic_energy": "O 77%, Zr 23%", "motion": "stretches Zr–O"}, {"frequency_cm-1": 459, "symmetry": "Au (∥ b)", "relative_intensity": 4, "raman_active": false, "kinetic_energy": "O 93%", "motion": "stretches Zr–O"}, {"frequency_cm-1": 474, "symmetry": "Ag", "relative_intensity": null, "raman_active": true, "kinetic_energy": "O 97%", "motion": "stretches Zr–O"}, {"frequency_cm-1": 494, "symmetry": "Bu (⊥ b)", "relative_intensity": 36, "raman_active": false, "kinetic_energy": "O 81%, Zr 19%", "motion": "stretches Zr–O"}, {"frequency_cm-1": 494, "symmetry": "Bg", "relative_intensity": null, "raman_active": true, "kinetic_energy": "O 98%", "motion": "stretches Zr–O"}, {"frequency_cm-1": 527, "symmetry": "Ag", "relative_intensity": null, "raman_active": true, "kinetic_energy": "O 97%", "motion": "stretches Zr–O"}, {"frequency_cm-1": 541, "symmetry": "Bu (⊥ b)", "relative_intensity": 13, "raman_active": false, "kinetic_energy": "O 97%", "motion": "stretches Zr–O"}, {"frequency_cm-1": 614, "symmetry": "Au (∥ b)", "relative_intensity": 2, "raman_active": false, "kinetic_energy": "O 98%", "motion": "stretches Zr–O"}, {"frequency_cm-1": 625, "symmetry": "Ag", "relative_intensity": null, "raman_active": true, "kinetic_energy": "O 99%", "motion": "stretches Zr–O"}, {"frequency_cm-1": 649, "symmetry": "Ag", "relative_intensity": null, "raman_active": true, "kinetic_energy": "O 99%", "motion": "stretches Zr–O"}]}, "structure": {"cell": {"a": 12.541, "b": 6.629, "c": 5.563, "beta": 110.55}, "sites": [["Ba", "4i", 0.2814, 0, 0.8352], ["Zr", "2a", 0, 0, 0], ["Zr", "4h", 0, 0.2618, 0.5], ["O", "4i", 0.0912, 0, 0.4027], ["O", "4i", 0.3992, 0, 0.5273], ["O", "8j", 0.0957, 0.2146, 0.8858]], "relaxed_in": "r²SCAN", "starting_structure": "a guess, made by putting other elements into a known structure and scaling its cell"}, "ground_state": {"method": "r²SCAN", "program": "dft", "energy_above_hull_meV_per_atom": 91, "magnetic_order": "none"}, "notes_on_the_results": {"notes": ["The second strongest line, at 252 cm⁻¹, is 85% as strong as the strongest, so a small error could make them change places.", "The Born charges, as means over directions and each element's atoms, are 2.79 for Ba, 4.82 for Zr and −2.51 for O. A line's dipole needn't follow from the mean Born charges, since their principal values run from 2.43 to 3.52 for Ba, from 2.96 to 7.25 for Zr and from −3.51 to −1.20 for O."]}, "run_times": {"this_property": ["r²SCAN DFPT Γ-point phonons, permittivity and Born charges with their ground state (13 atoms, 48 k-points, further k-points of its own for the field's response): 22 s on 16 vCPUs (AMD EPYC)."]}}